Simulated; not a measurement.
{"material": "P-3m1 TiTe₂(0001) on P3₁21 Te(10-10)", "family": "metals on semiconductors and insulators", "design": {"substrate": "Te", "film": "TiTe2", "fit": 1}, "method": "One abrupt interface between two stoichiometric slabs in vacuum, at 0 K, with the film strained to the substrate. Indices are on the axes of each space group's standard setting. Each crystal was relaxed beforehand in r²SCAN+rVV10 in VASP. The learned potential PET-MAD ranked its faces and endings, and with D3 chose the arrangement, and but for magnetic metals and some other magnets set the film's thinning and inner displacements and each slab's far face, which DFT holds as they are. r²SCAN+rVV10 in our DFT code (PAW, 480 eV, dipole correction) relaxed up to 6 Å on each side of the interface, and the same atoms of each slab alone, for up to three pairs of endings. The values are those of the pair with the highest work of separation less the cost of its two cuts, which is the potential's less what the bare slabs gain in DFT. Band edges are those of the unstrained bulk crystals in HSE06, plus any spin–orbit shift from r²SCAN in VASP, lined up by the atoms' potentials in each slab's middle, and followed to the interface along any field there.", "check_against_measurements": {"summary": "The barriers were compared with published measurements on 249 pairs, whatever face was measured and with a pair's two barriers related by its measured gap, and were 0.45 eV off for electrons and 0.53 for holes (root mean square), with the largest misses on wide gaps. Their differences between two substrates under one metal beat predicting none, though for electrons only narrowly without the gaps of over 5 eV, but those between two metals on one substrate didn't: they were 0.44 eV off against 0.38, though 70% of those measured at 0.2 eV or more had the right sign. The works were compared with those of 62 pairs, mostly from liquid drops on ceramics or glass and then raised by 28% (the median by which the solid metals' calculated surface energies exceed their liquids' measured surface tensions), and were 0.76 J/m² too high on average, most of all on nitrides, SiC and diamond, and their differences were worse than predicting none (1.04 against 0.54 J/m²). The dipole is unchecked. Where two metals' barriers were calculated to differ by 0.65 eV or more, the measured difference was typically a third of that, so a ranking of metals is the calculation's, and may not hold in real contacts. The 25 electron barriers that were calculated at 0.6 eV or less, with 1.5 eV or more for holes, were 0.5 eV too low on average. About a fifth of the library was added after this comparison: most of its magnets, ordered alloys and semimetals, every crystal of over 24 atoms, and those with Pr, Nd or a noble gas. Eleven electron barriers with those metals, seven of them Cr's, were then 0.77 eV off, or 0.43 without Cr on BN, which was 2.2 eV too low. Three more were stopped unfinished.", "properties": {"electron barrier": {"bar": "missed, with an error in a change of substrate of 0.63 eV, against a bar of 0.40 and 1.31 for predicting no change", "least_change_taken_as_resolved": "0.65 eV"}, "hole barrier": {"bar": "missed, with an error in a change of substrate of 0.80 eV, against a bar of 0.40 and 1.71 for predicting no change", "least_change_taken_as_resolved": "0.8 eV"}}, "failed": {"a barrier's change between two metals on one substrate": "an error of 0.44 eV, against a bar of 0.40 and 0.38 for predicting no change", "work of separation": "an error in a change of 1.04 J/m², against a bar of 0.45 and 0.54 for predicting no change"}}, "known_limit": "Against measurements of liquid metals on crystals with a gap, this method's works of separation did worse than predicting no change. They are those of ideal, clean faces, and can be many times the measured ones, above all on diamond, SiC and nitrides.", "warnings": ["Nothing tests how far the two crystals would react in time, or whether this interface could be grown. Other faces, endings or oxygen contents can give very different values."], "caution": "Some of these results are doubtful; see the notes after them.", "substrate": {"formula": "Te", "space_group": "P3_121", "lattice_lengths_A": [4.467, 4.467, 5.95], "face": "(10-10)", "cells_in_the_ending": 1, "outer_planes_before_relaxing": "Te, Te at 1.0 Å, Te at 2.1 Å", "hse06_gap_eV": 0.41, "r2scan_rvv10_gap_without_spin_orbit_coupling_eV": 0.34, "spin_orbit_coupling_included": true, "bare_ionisation_energy_eV": 4.7, "bare_electron_affinity_eV": 4.29}, "film": {"formula": "TiTe2", "space_group": "P-3m1", "lattice_lengths_A": [3.782, 3.782, 6.66], "face": "(0001)", "cells_in_the_ending": 1, "outer_planes_before_relaxing": "Te, Ti at 1.7 Å", "on_the_relaxed_bare_face": "each element's outermost atom lies at a depth of 0.0 Å for Te and 1.6 Å for Ti", "note": "The lattice lengths are the unstrained crystal's, and the bare levels the strained film's.", "bare_work_function_eV": 5.13}, "fit": "12 cells of TiTe₂(0001) on 6 of Te(10-10), with [1-210] along [0001], in 159.5 Å² and 180 atoms; the film is strained by +4.9% and +2.3% in the plane and −4.4% along its normal", "values": {"electron_barrier_eV": 0.54, "hole_barrier_eV": -0.13, "work_of_separation_J_per_m2": 0.25, "shortest_distance_across_A": 3.46, "interface_dipole_eV": 0.29}, "standard_errors": {"electron_barrier_eV": 0.2, "hole_barrier_eV": 0.2, "interface_dipole_eV": 0.2}, "definitions": {"electron_barrier_eV": "The substrate's conduction edge less the Fermi level.", "hole_barrier_eV": "The Fermi level less the substrate's valence edge.", "work_of_separation_J_per_m2": "The energy to part the interface into two relaxed slabs, with the film still strained.", "shortest_distance_across_A": "The shortest distance between an atom of the substrate and one of the film.", "interface_dipole_eV": "How far joining raises the film's levels against the substrate's, from where a common vacuum level puts them.", "standard_errors": "Rough allowances for tied endings, a field in a slab, charge in r²SCAN's bands or a semimetal's gap on the k-mesh. They aren't statistical, and leave out the method's own error."}, "search": ["the learned potential PET-MAD, with D3's dispersion, relaxed 32 placings, and has a work of separation of 0.29 J/m² for this one", "Te ends, before relaxing and in one cell of its face, in Te, Te at 1.0 Å, Te at 2.1 Å", "TiTe₂ ends, before relaxing and in one cell of its face, in Te, Ti at 1.7 Å"], "other_endings": [], "bonding": "shortest distance across 3.46 Å (Te–Te, the film's atom first); contacts within 1.17 times their covalent radii and 0.7 Å of both atoms' shortest: none", "structure": {"cell_A": [[0.0, 11.901, 0.0], [-13.4, 0.0, 0.0], [0.0, 0.0, 48.0]], "symbols": "Te Te Te Te Te Te Te Te Te Te Te Te Te Te Te Te Te Te Te Te Te Te Te Te Te Te Te Te Te Te Te Te Te Te Te Te Te Te Te Te Te Te Te Te Te Te Te Te Te Te Te Te Te Te Te Te Te Te Te Te Te Te Te Te Te Te Te Te Te Te Te Te Te Te Te Te Te Te Te Te Te Te Te Te Te Te Te Te Te Te Te Te Te Te Te Te Te Te Te Te Te Te Te Te Te Te Te Te Te Ti Te Te Ti Te Te Ti Te Te Ti Te Te Ti Te Te Ti Te Te Ti Te Te Ti Te Te Ti Te Te Ti Te Te Ti Te Te Ti Te Te Ti Te Te Ti Te Te Ti Te Te Ti Te Te Ti Te Te Ti Te Te Ti Te Te Ti Te Te Ti Te Te Ti Te Te Ti Te Te Ti Te", "substrate_atoms": 108, "positions_from_the_learned_potential_A": [[-6.18, 11.79, 6.89], [-7.86, 1.9, 7.8], [-6.12, 3.88, 8.91], [-8.36, 11.89, 10.81], [-5.65, 1.98, 11.82], [-8.34, 3.97, 12.85], [-6.11, 0.0, 14.66], [-7.88, 1.98, 15.69], [-6.11, 3.97, 16.71], [-8.34, 0.0, 18.53], [-5.65, 1.98, 19.56], [-8.34, 3.97, 20.58], [-6.11, 0.0, 22.4], [-7.88, 1.98, 23.42], [-6.13, 3.98, 24.46], [-8.4, 0.11, 26.28], [-5.68, 2.1, 27.46], [-8.53, 4.05, 28.43], [-6.18, 5.84, 6.89], [-7.86, 7.85, 7.8], [-6.12, 9.83, 8.91], [-8.36, 5.94, 10.81], [-5.65, 7.93, 11.82], [-8.34, 9.92, 12.85], [-6.11, 5.95, 14.66], [-7.88, 7.93, 15.69], [-6.11, 9.92, 16.71], [-8.34, 5.95, 18.53], [-5.65, 7.93, 19.56], [-8.34, 9.92, 20.58], [-6.11, 5.95, 22.4], [-7.88, 7.93, 23.42], [-6.13, 9.93, 24.45], [-8.44, 5.99, 26.38], [-5.76, 7.97, 27.36], [-8.36, 10.01, 28.27], [-1.72, 11.79, 6.89], [-3.4, 1.9, 7.8], [-1.65, 3.88, 8.91], [-3.89, 11.89, 10.81], [-1.18, 1.98, 11.82], [-3.87, 3.97, 12.85], [-1.64, 0.0, 14.66], [-3.42, 1.98, 15.69], [-1.64, 3.97, 16.71], [-3.87, 0.0, 18.53], [-1.18, 1.98, 19.56], [-3.87, 3.97, 20.58], [-1.64, 0.0, 22.4], [-3.42, 1.98, 23.42], [-1.66, 3.97, 24.44], [-3.98, 0.08, 26.36], [-1.27, 2.03, 27.39], [-3.94, 4.09, 28.34], [-1.72, 5.84, 6.89], [-3.4, 7.85, 7.8], [-1.65, 9.83, 8.91], [-3.89, 5.94, 10.81], [-1.18, 7.93, 11.82], [-3.87, 9.92, 12.85], [-1.64, 5.95, 14.66], [-3.42, 7.93, 15.69], [-1.64, 9.92, 16.71], [-3.87, 5.95, 18.53], [-1.18, 7.93, 19.56], [-3.87, 9.92, 20.58], [-1.64, 5.95, 22.4], [-3.42, 7.93, 23.42], [-1.67, 9.93, 24.46], [-3.94, 6.03, 26.31], [-1.23, 8.02, 27.46], [-4.12, 10.01, 28.37], [-10.65, 11.79, 6.89], [-12.33, 1.9, 7.8], [-10.58, 3.88, 8.91], [-12.83, 11.89, 10.81], [-10.12, 1.98, 11.82], [-12.81, 3.97, 12.85], [-10.57, 0.0, 14.66], [-12.35, 1.98, 15.69], [-10.57, 3.97, 16.71], [-12.81, 0.0, 18.53], [-10.12, 1.98, 19.56], [-12.81, 3.97, 20.58], [-10.57, 0.0, 22.4], [-12.35, 1.98, 23.42], [-10.6, 3.98, 24.45], [-12.9, 0.06, 26.35], [-10.19, 2.03, 27.41], [-12.99, 4.08, 28.3], [-10.65, 5.84, 6.89], [-12.33, 7.85, 7.8], [-10.58, 9.83, 8.91], [-12.83, 5.94, 10.81], [-10.12, 7.93, 11.82], [-12.81, 9.92, 12.85], [-10.57, 5.95, 14.66], [-12.35, 7.93, 15.69], [-10.57, 9.92, 16.71], [-12.81, 5.95, 18.53], [-10.12, 7.93, 19.56], [-12.81, 9.92, 20.58], [-10.57, 5.95, 22.4], [-12.35, 7.93, 23.42], [-10.59, 9.92, 24.44], [-12.88, 6.08, 26.3], [-10.14, 8.02, 27.45], [-12.96, 10.04, 28.43], [-4.82, 2.55, 41.11], [-3.72, 4.52, 39.47], [-2.61, 2.55, 37.83], [-4.87, 2.54, 34.8], [-3.78, 4.54, 33.15], [-2.67, 2.54, 31.5], [-11.52, 2.55, 41.11], [-10.42, 4.52, 39.47], [-9.31, 2.55, 37.83], [-11.59, 2.55, 34.82], [-10.4, 4.53, 33.21], [-9.37, 2.54, 31.55], [-8.17, 0.57, 41.11], [-7.07, 2.54, 39.47], [-5.96, 0.57, 37.83], [-8.22, 0.56, 34.81], [-7.09, 2.51, 33.16], [-6.04, 0.55, 31.47], [-4.82, 10.48, 41.11], [-3.72, 0.55, 39.47], [-2.61, 10.48, 37.83], [-4.87, 10.47, 34.79], [-3.8, 0.54, 33.13], [-2.63, 10.49, 31.54], [-1.47, 0.57, 41.11], [-0.37, 2.54, 39.47], [-12.66, 0.57, 37.83], [-1.55, 0.56, 34.81], [-0.45, 2.49, 33.17], [-12.71, 0.57, 31.5], [-11.52, 10.48, 41.11], [-10.42, 0.55, 39.47], [-9.31, 10.48, 37.83], [-11.58, 10.47, 34.82], [-10.5, 0.58, 33.2], [-9.4, 10.48, 31.62], [-8.17, 8.5, 41.11], [-7.07, 10.47, 39.47], [-5.96, 8.5, 37.83], [-8.21, 8.49, 34.81], [-7.11, 10.48, 33.16], [-6.03, 8.5, 31.49], [-4.82, 6.52, 41.11], [-3.72, 8.49, 39.47], [-2.61, 6.52, 37.83], [-4.88, 6.52, 34.79], [-3.77, 8.48, 33.13], [-2.67, 6.51, 31.46], [-1.47, 8.5, 41.11], [-0.37, 10.47, 39.47], [-12.66, 8.5, 37.83], [-1.55, 8.51, 34.8], [-0.37, 10.49, 33.18], [-12.71, 8.48, 31.55], [-11.52, 6.52, 41.11], [-10.42, 8.49, 39.47], [-9.31, 6.52, 37.83], [-11.59, 6.51, 34.82], [-10.44, 8.43, 33.2], [-9.37, 6.51, 31.51], [-8.17, 4.53, 41.11], [-7.07, 6.5, 39.47], [-5.96, 4.53, 37.83], [-8.19, 4.53, 34.82], [-7.11, 6.51, 33.15], [-6.03, 4.52, 31.51], [-1.47, 4.53, 41.11], [-0.37, 6.5, 39.47], [-12.66, 4.53, 37.83], [-1.55, 4.52, 34.8], [-0.48, 6.52, 33.18], [-12.69, 4.53, 31.65]], "relaxed_positions_A": [[-6.18, 11.79, 6.89], [-7.86, 1.9, 7.8], [-6.12, 3.88, 8.91], [-8.36, 11.89, 10.81], [-5.65, 1.98, 11.82], [-8.34, 3.97, 12.85], [-6.11, 0.0, 14.66], [-7.88, 1.98, 15.69], [-6.11, 3.97, 16.71], [-8.34, 0.0, 18.53], [-5.65, 1.98, 19.56], [-8.34, 3.97, 20.58], [-6.11, 0.0, 22.4], [-7.88, 1.98, 23.42], [-6.12, 3.97, 24.45], [-8.37, 0.07, 26.24], [-5.68, 2.05, 27.38], [-8.52, 4.04, 28.34], [-6.18, 5.84, 6.89], [-7.86, 7.85, 7.8], [-6.12, 9.83, 8.91], [-8.36, 5.94, 10.81], [-5.65, 7.93, 11.82], [-8.34, 9.92, 12.85], [-6.11, 5.95, 14.66], [-7.88, 7.93, 15.69], [-6.11, 9.92, 16.71], [-8.34, 5.95, 18.53], [-5.65, 7.93, 19.56], [-8.34, 9.92, 20.58], [-6.11, 5.95, 22.4], [-7.88, 7.93, 23.42], [-6.12, 9.92, 24.44], [-8.41, 5.96, 26.3], [-5.73, 7.92, 27.27], [-8.36, 9.95, 28.19], [-1.72, 11.79, 6.89], [-3.4, 1.9, 7.8], [-1.65, 3.88, 8.91], [-3.89, 11.89, 10.81], [-1.18, 1.98, 11.82], [-3.87, 3.97, 12.85], [-1.64, 0.0, 14.66], [-3.42, 1.98, 15.69], [-1.64, 3.97, 16.71], [-3.87, 0.0, 18.53], [-1.18, 1.98, 19.56], [-3.87, 3.97, 20.58], [-1.64, 0.0, 22.4], [-3.42, 1.98, 23.42], [-1.65, 3.97, 24.44], [-3.95, 0.04, 26.3], [-1.26, 1.98, 27.29], [-3.91, 4.03, 28.27], [-1.72, 5.84, 6.89], [-3.4, 7.85, 7.8], [-1.65, 9.83, 8.91], [-3.89, 5.94, 10.81], [-1.18, 7.93, 11.82], [-3.87, 9.92, 12.85], [-1.64, 5.95, 14.66], [-3.42, 7.93, 15.69], [-1.64, 9.92, 16.71], [-3.87, 5.95, 18.53], [-1.18, 7.93, 19.56], [-3.87, 9.92, 20.58], [-1.64, 5.95, 22.4], [-3.42, 7.93, 23.42], [-1.66, 9.93, 24.45], [-3.89, 5.99, 26.25], [-1.21, 7.99, 27.38], [-4.08, 9.96, 28.29], [-10.65, 11.79, 6.89], [-12.33, 1.9, 7.8], [-10.58, 3.88, 8.91], [-12.83, 11.89, 10.81], [-10.12, 1.98, 11.82], [-12.81, 3.97, 12.85], [-10.57, 0.0, 14.66], [-12.35, 1.98, 15.69], [-10.57, 3.97, 16.71], [-12.81, 0.0, 18.53], [-10.12, 1.98, 19.56], [-12.81, 3.97, 20.58], [-10.57, 0.0, 22.4], [-12.35, 1.98, 23.42], [-10.59, 3.97, 24.45], [-12.85, 0.03, 26.28], [-10.18, 1.99, 27.34], [-12.98, 4.02, 28.22], [-10.65, 5.84, 6.89], [-12.33, 7.85, 7.8], [-10.58, 9.83, 8.91], [-12.83, 5.94, 10.81], [-10.12, 7.93, 11.82], [-12.81, 9.92, 12.85], [-10.57, 5.95, 14.66], [-12.35, 7.93, 15.69], [-10.57, 9.92, 16.71], [-12.81, 5.95, 18.53], [-10.12, 7.93, 19.56], [-12.81, 9.92, 20.58], [-10.57, 5.95, 22.4], [-12.35, 7.93, 23.42], [-10.58, 9.92, 24.44], [-12.86, 6.03, 26.25], [-10.16, 7.97, 27.34], [-12.93, 10.02, 28.34], [-4.8, 2.54, 41.29], [-3.7, 4.52, 39.65], [-2.59, 2.54, 38.01], [-4.87, 2.54, 34.79], [-3.78, 4.53, 33.16], [-2.66, 2.54, 31.51], [-11.5, 2.54, 41.29], [-10.4, 4.52, 39.65], [-9.29, 2.54, 38.01], [-11.58, 2.55, 34.84], [-10.44, 4.54, 33.22], [-9.38, 2.54, 31.56], [-8.15, 0.56, 41.29], [-7.05, 2.53, 39.65], [-5.94, 0.56, 38.01], [-8.21, 0.56, 34.82], [-7.11, 2.53, 33.17], [-6.03, 0.55, 31.5], [-4.8, 10.48, 41.29], [-3.7, 0.55, 39.65], [-2.59, 10.48, 38.01], [-4.87, 10.47, 34.79], [-3.79, 0.55, 33.15], [-2.63, 10.48, 31.54], [-1.45, 0.56, 41.29], [-0.35, 2.53, 39.65], [-12.64, 0.56, 38.01], [-1.54, 0.55, 34.81], [-0.42, 2.52, 33.2], [-12.71, 0.56, 31.53], [-11.5, 10.48, 41.29], [-10.4, 0.55, 39.65], [-9.29, 10.48, 38.01], [-11.58, 10.47, 34.84], [-10.48, 0.57, 33.23], [-9.4, 10.48, 31.61], [-8.15, 8.49, 41.29], [-7.05, 10.47, 39.65], [-5.94, 8.49, 38.01], [-8.2, 8.49, 34.82], [-7.12, 10.48, 33.17], [-6.03, 8.5, 31.51], [-4.8, 6.51, 41.29], [-3.7, 8.48, 39.65], [-2.59, 6.51, 38.01], [-4.87, 6.51, 34.79], [-3.77, 8.49, 33.14], [-2.66, 6.5, 31.49], [-1.45, 8.49, 41.29], [-0.35, 10.47, 39.65], [-12.64, 8.49, 38.01], [-1.54, 8.5, 34.81], [-0.4, 10.48, 33.2], [-12.71, 8.48, 31.56], [-11.5, 6.51, 41.29], [-10.4, 8.48, 39.65], [-9.29, 6.51, 38.01], [-11.58, 6.51, 34.84], [-10.46, 8.47, 33.22], [-9.37, 6.51, 31.53], [-8.15, 4.53, 41.29], [-7.05, 6.5, 39.65], [-5.94, 4.53, 38.01], [-8.2, 4.52, 34.83], [-7.12, 6.51, 33.17], [-6.04, 4.52, 31.52], [-1.45, 4.53, 41.29], [-0.35, 6.5, 39.65], [-12.64, 4.53, 38.01], [-1.55, 4.52, 34.81], [-0.45, 6.51, 33.19], [-12.7, 4.53, 31.63]], "largest_force_eV_per_A": 0.024}, "notes_on_the_results": {"warnings": ["The Fermi level has reached r²SCAN's own valence band, whose carriers hold it back, so the barriers are less sure. The edges are read just behind the relaxed atoms.", "A negative barrier's size isn't reliable, since the edges were corrected after the charge had settled, and the k-mesh misses the band's extremum. It means that there is little or no barrier, and that the other is about the gap."]}, "run_times": ["structure search with the learned potential PET-MAD and D3 (180 atoms): 201 s on 16 vCPUs (AMD EPYC).", "r²SCAN+rVV10 potentials and edges of a bulk crystal in our DFT code (3 atoms): 4 s on 16 vCPUs (AMD EPYC).", "HSE06 band edges of a bulk crystal in our DFT code (3 atoms): 7 s on 16 vCPUs (AMD EPYC).", "r²SCAN+rVV10 relaxation of a slab in our DFT code, 3 runs (72 to 180 atoms): 90 to 740 s each on 16 vCPUs (AMD EPYC).", "r²SCAN+rVV10 single point of a slab in our DFT code (180 atoms): 280 s on 60 vCPUs (AMD EPYC).", "r²SCAN+rVV10 single point of a slab in our DFT code, 2 runs (72 to 108 atoms): 141 to 256 s each on 16 vCPUs (AMD EPYC)."]}